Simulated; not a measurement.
{"property": "how strain changes a point defect's energies", "host": "quartz-type GeO2", "formula": "GeO2", "defect": "Mg on a site of Ge", "symbol": "Mg_Ge", "method": "Plane-wave PAW DFT, in a supercell of 126 sites with one k-point away from Γ, Gaussian smearing of 0.01 eV and no symmetry, at 0 K and without vibrations, dispersion or spin–orbit coupling. Each charge starts from its own lowest site, structure and spin, which a search of many sites, rebonded shapes and random moves had found in r²SCAN and HSE06, without strain and with an older build. HSE06 relaxed the atoms to 0.005 eV/Å without strain, and to 0.01 at each strain of the series. DD-r²SCAN and r²SCAN each moved the atoms again, without strain. Each method has its own lattice and elastic constants, and its cutoff's middle is 510 eV in HSE06, 570 eV in DD-r²SCAN and 570 eV in r²SCAN. DD-r²SCAN is a dielectric-dependent global hybrid on r²SCAN, whose 33.9% of exact exchange is the inverse of r²SCAN's optical permittivity. Each relaxed cell was searched for lower electronic states, with an open shell's net spin held. A strained one starts from the unstrained structure and magnetic order, so another form may come lower under strain. Dipoles come from the stress less the perfect supercell's, averaged over the defect's own symmetry. Charged formation energies have Kumagai and Oba's correction, with r²SCAN's static permittivity and its slope in the strain. Their dipoles take the band edge's own slope, in place of the program's estimated offset.", "known_error": "Against measurements, and as a share of their mean size, HSE06 missed the volumes of 12 dopants in Si, Ge, GaAs and diamond by 20% on average, the pressure shifts of 16 levels in Si, Ge, GaAs and InP by 19%, and the traceless dipoles of 6 defects in Si and diamond by 26%, with every clear sign right. Most of those levels' shifts are largely the band's own. No other host was checked, and so no oxide or nitride.", "definitions": "Strain and stress are positive in tension. The conventional cell's a lies along x and its b in the plane of x and y, and tensors are listed as xx, yy, zz, yz, xz and xy. The elastic dipole is minus the formation energy's slope in the strain, with the atoms' chemical potentials fixed. The relaxation volume is that energy's slope in the pressure, where 1 Å³ is 6.24 meV/GPa. It's the crystal's change of volume at a fixed number of sites. An atom's listed neighbours are only its nearest, and may leave out bonds that are over about a tenth longer. A charged defect's values depend on where its electrons go, and have the Fermi level tied to the valence band's top unless they name the conduction band. Where a strain splits either edge, dipoles and slopes take its mean, while the series takes the highest valence state and the lowest conduction one. Under biaxial strain the crystal is a film on the named plane with a free face, and under uniaxial stress a bar along the named direction with free sides, both by linear elasticity. Slopes are for the printed orientation under each equivalent plane or direction. The series takes at each sign the one that lowers the energy most, as if the defect could turn. Each charge is oriented and turned by itself, so the difference of two charges' printed slopes needn't be a level's. The values hold only for the printed form and its copies under the host's symmetry. Any form on an unlike site or along an unlike bond wasn't strained, though it can lie close in energy and have slopes of the other sign.", "notes": ["At the charge 0: The search had doubts of its own about this state, such as a rearranged host or a poor fit to a point charge.", "By the search it can also take the charge +1 and +2, at which it wasn't strained.", "All the methods share a supercell and k-point that needn't have the host's symmetry. Where an unpaired electron has nearly equal orbitals to choose from, that can pick one or turn the dipole.", "In HSE06 a first series tipped the charge -1 into a form that is 0.01 eV lower even without strain, and all its values are for that form."], "host_crystal": {"space_group": "P3_121", "a_b_c_Å": {"HSE06": [5.066, 5.066, 5.698], "DD-r²SCAN": [4.996, 4.996, 5.633], "r²SCAN": [4.987, 4.987, 5.675]}, "volume_per_atom_Å3": {"HSE06": 14.07, "DD-r²SCAN": 13.53, "r²SCAN": 13.58}, "bulk_modulus_GPa": {"HSE06": 37, "DD-r²SCAN": 39, "r²SCAN": 40}, "elastic_constants_in_HSE06_GPa": {"C11": 62, "C12": 19, "C13": 22, "C14": -3, "C24": 3, "C33": 99, "C44": 37, "C56": -3, "C66": 22}, "band_gap_eV": {"HSE06": 5.51, "DD-r²SCAN": 7.84, "r²SCAN": 4.22}, "gap_under_pressure_meV_per_GPa": {"HSE06": 56.0, "DD-r²SCAN": 51.3, "r²SCAN": 41.7}, "dipole_to_add_per_unit_charge_for_the_conduction_band_in_HSE06_eV": [2.2, 2.2, 1.5, 0.0, 0.0, 0.0]}, "states": [{"charge": 0, "net_spin_μB": 0, "structure_in_HSE06": {"point_group_within_0.1_Å": "1", "in_words": "One Mg lies between the sites, with 2 O at 1.86 to 1.87 Å and 2 O at 2.15 to 2.25 Å. One O lies between the sites, with 1 O at 1.44 Å and 1 Ge at 1.83 Å. One O lies between the sites, with 2 Ge at 1.75 to 1.79 Å. A site of Ge, which in the perfect crystal has 4 neighbours at a mean 1.74 Å, is empty, with 2 O at 1.87 to 1.89 Å and 1 O at 2.06 Å from its middle. A site of O, which in the perfect crystal has 2 neighbours at a mean 1.74 Å, is empty, with 1 Ge at 1.64 Å from its middle. A site of O, which in the perfect crystal has 2 neighbours at a mean 1.74 Å, is empty, with 1 Ge at 1.70 Å and 1 Ge at 2.16 Å from its middle. In all, the count of empty sites is 4, and that of guests and atoms off their own sites 4. The host's other largest moves are Ge by 0.55 Å, O by 0.50 Å, Ge by 0.43 Å and O by 0.42 Å.", "nearest_atoms_Å": ["O 1.27 -2.11 0.72", "Mg 1.41 -1.56 -1.35", "O -1.55 2.63 0.56", "O -0.17 0.03 0.02", "O 0.91 -3.49 0.92", "Ge -0.92 1.54 -0.60", "Ge 0.10 -0.92 1.46", "Ge -2.65 3.70 1.38", "O 0.48 -2.95 -2.16", "O 3.24 -1.90 -1.28", "O 0.80 -0.04 -2.90", "O -3.54 4.87 0.49"]}, "Bader_charges_and_volumes_in_HSE06": "Mg +1.76 e and 5.5 Å³; O -0.72 e and 13.0 Å³; O -1.34 e and 17.7 Å³; the perfect host's Ge +2.60 e and 7.5 Å³; the perfect host's O -1.30 e and 17.3 Å³", "elastic_dipole_eV": {"HSE06": [3.8, -9.3, 3.5, -1.9, -6.0, 6.0], "DD-r²SCAN": [3.2, -8.9, 3.4, -2.7, -6.9, 5.8], "r²SCAN": [3.2, -7.2, 3.3, -1.8, -5.9, 4.4]}, "relaxation_volume_Å3": {"HSE06": -6.7, "DD-r²SCAN": -7.2, "r²SCAN": -4.4}, "slopes_of_the_formation_energy": {"meV_per_%_of_biaxial_strain": {"(0 0 1)": {"HSE06": 71, "DD-r²SCAN": 71, "r²SCAN": 55}}, "meV_per_%_of_strain_under_uniaxial_stress": {"[1 0 0]": {"HSE06": -54, "DD-r²SCAN": -49, "r²SCAN": -50}, "[1 1 0]": {"HSE06": 7, "DD-r²SCAN": 5, "r²SCAN": 3}, "[0 1 0]": {"HSE06": 126, "DD-r²SCAN": 121, "r²SCAN": 103}}}}, {"charge": -1, "net_spin_μB": 1, "structure_in_HSE06": {"point_group_within_0.04_Å": "1", "in_words": "One Mg has 3 O at 1.87 to 1.91 Å and 1 O at 2.07 Å, and lies 0.37 Å from a site of Ge, which in the perfect crystal has 4 neighbours at a mean 1.74 Å. The host's other largest moves are O by 0.35 Å and O by 0.33 Å. The largest moments, in μB, are 0.78 on O and 0.13 on O.", "nearest_atoms_Å": ["Mg 0.00 0.00 0.00", "O -0.95 1.43 -0.74", "O -0.93 -1.57 0.43", "O 1.42 0.34 1.23", "O 1.39 -0.48 -1.45"]}, "Bader_charges_and_volumes_in_HSE06": "Mg +1.75 e and 5.1 Å³", "elastic_dipole_eV": {"HSE06": [1.2, 4.9, 0.0, -2.4, 0.0, 0.2], "DD-r²SCAN": [0.7, 4.9, 0.1, -1.7, 0.0, 0.1], "r²SCAN": [0.7, 4.1, -1.6, -2.7, 0.0, 0.0]}, "relaxation_volume_Å3": {"HSE06": 10.7, "DD-r²SCAN": 9.6, "r²SCAN": 7.0}, "relaxation_volume_with_the_Fermi_level_at_the_conduction_band_Å3": {"HSE06": 1.7, "DD-r²SCAN": 1.4, "r²SCAN": 0.4}, "slopes_of_the_formation_energy": {"meV_per_%_of_biaxial_strain": {"(0 0 1)": {"HSE06": -61, "DD-r²SCAN": -55, "r²SCAN": -56}}, "meV_per_%_of_strain_under_uniaxial_stress": {"[1 0 0]": {"HSE06": 3, "DD-r²SCAN": 8, "r²SCAN": 4}, "[1 1 0]": {"HSE06": -37, "DD-r²SCAN": -35, "r²SCAN": -30}, "[0 1 0]": {"HSE06": -34, "DD-r²SCAN": -33, "r²SCAN": -30}}}}, {"charge": -2, "net_spin_μB": 0, "structure_in_HSE06": {"point_group_within_0.1_Å": "2", "in_words": "One Mg has 4 O at 1.92 to 1.93 Å, and lies on a site of Ge, which in the perfect crystal has 4 neighbours at a mean 1.74 Å.", "nearest_atoms_Å": ["Mg 0.00 0.00 0.00", "O 1.83 0.22 -0.52", "O -0.72 1.70 0.52", "O -0.91 -0.79 -1.50", "O -0.22 -1.17 1.52"]}, "Bader_charges_and_volumes_in_HSE06": "Mg +1.75 e and 5.0 Å³", "elastic_dipole_eV": {"HSE06": [3.5, 1.9, 0.6, -0.3, 0.5, -1.4], "DD-r²SCAN": [2.7, 1.4, -0.5, -0.4, 0.7, -1.2], "r²SCAN": [2.4, 1.2, -0.6, -0.3, 0.6, -1.0]}, "relaxation_volume_Å3": {"HSE06": 10.0, "DD-r²SCAN": 6.6, "r²SCAN": 5.7}, "relaxation_volume_with_the_Fermi_level_at_the_conduction_band_Å3": {"HSE06": -7.9, "DD-r²SCAN": -9.9, "r²SCAN": -7.7}, "slopes_of_the_formation_energy": {"meV_per_%_of_biaxial_strain": {"(0 0 1)": {"HSE06": -52, "DD-r²SCAN": -43, "r²SCAN": -39}}, "meV_per_%_of_strain_under_uniaxial_stress": {"[1 0 0], [0 1 0]": {"HSE06": -29, "DD-r²SCAN": -24, "r²SCAN": -21}, "[1 1 0]": {"HSE06": 0, "DD-r²SCAN": 1, "r²SCAN": 3}}}}], "levels": [{"transition": "(0/-1)", "above_the_valence_band_eV": {"HSE06": 2.31, "DD-r²SCAN": 3.34, "r²SCAN": 1.18}, "growth_of_its_distance_from_the_valence_band_meV_per_GPa": {"HSE06": 108, "DD-r²SCAN": 105, "r²SCAN": 71}, "growth_of_its_distance_from_the_conduction_band_meV_per_GPa": {"HSE06": -52, "DD-r²SCAN": -53, "r²SCAN": -30}}, {"transition": "(-1/-2)", "above_the_valence_band_eV": {"HSE06": 2.83, "DD-r²SCAN": 4.21, "r²SCAN": 2.11}, "growth_of_its_distance_from_the_valence_band_meV_per_GPa": {"HSE06": -4, "DD-r²SCAN": -19, "r²SCAN": -9}, "growth_of_its_distance_from_the_conduction_band_meV_per_GPa": {"HSE06": 60, "DD-r²SCAN": 70, "r²SCAN": 50}}], "agreement_of_the_methods": "Each of the defect's volumes and slopes has 3 methods. Of the 18 that aren't close to zero, they agree on every sign, and their range is a median 28% of the largest size. They agree on the order of the charges' volumes.", "series_in_HSE06": {"hydrostatic_pressure": {"volume_change_%": [-1.5, 0.0, 1.5], "pressure_GPa": [0.57, 0.0, -0.55], "band_gap_eV": [5.543, 5.513, 5.48], "charge_0": {"change_in_formation_energy_meV": [-22, 0, 23], "mean_distance_from_Mg_to_its_2_nearest_O_Å": [1.867, 1.865, 1.863]}, "charge_-1": {"change_in_formation_energy_meV": [34, 0, -40], "mean_distance_from_Mg_to_its_4_nearest_O_Å": [1.924, 1.929, 1.932]}, "charge_-2": {"change_in_formation_energy_meV": [32, 0, -39], "mean_distance_from_Mg_to_its_4_nearest_O_Å": [1.92, 1.922, 1.923]}, "(0/-1)_above_the_valence_band_eV": [2.369, 2.314, 2.25], "(-1/-2)_above_the_valence_band_eV": [2.828, 2.829, 2.83]}, "biaxial_strain_on_(0 0 1)": {"strain_%": [-2.0, -1.0, 0.0, 1.0, 2.0], "stress_GPa": [-1.51, -0.73, 0.0, 0.7, 1.36], "volume_change_per_unit_strain": 1.55, "band_gap_eV": [5.557, 5.546, 5.513, 5.474, 5.432], "rise_of_the_valence_top_beyond_its_mean_slope_meV": [26, 3, 0, 0, 0], "charge_0": {"change_in_formation_energy_meV": [-138, -69, 0, 71, 143], "mean_distance_from_Mg_to_its_2_nearest_O_Å": [1.87, 1.868, 1.865, 1.863, 1.861]}, "charge_-1": {"change_in_formation_energy_meV": [88, 56, 0, -64, -131], "mean_distance_from_Mg_to_its_4_nearest_O_Å": [1.926, 1.927, 1.929, 1.931, 1.933]}, "charge_-2": {"change_in_formation_energy_meV": [38, 43, 0, -58, -123], "mean_distance_from_Mg_to_its_4_nearest_O_Å": [1.92, 1.921, 1.922, 1.923, 1.924]}, "(0/-1)_above_the_valence_band_eV": [2.539, 2.439, 2.314, 2.179, 2.04], "(-1/-2)_above_the_valence_band_eV": [2.779, 2.816, 2.829, 2.835, 2.837]}, "uniaxial_stress_along_[1 0 0]_unless_another_is_named": {"strain_%": [-1.0, 0.0, 1.0], "stress_GPa": [-0.52, 0.0, 0.54], "volume_change_per_unit_strain": 0.58, "band_gap_eV": [5.525, 5.513, 5.498], "charge_0": {"direction": ["[0 1 0]", null, "[1 0 0]"], "change_in_formation_energy_meV": [-122, 0, -57], "mean_distance_from_Mg_to_its_2_nearest_O_Å": [1.867, 1.865, 1.863]}, "charge_-1": {"direction": ["[1 0 0]", null, "[1 1 0]"], "change_in_formation_energy_meV": [-4, 0, -38], "mean_distance_from_Mg_to_its_4_nearest_O_Å": [1.93, 1.929, 1.931]}, "charge_-2": {"direction": ["[1 1 0]", null, "[1 0 0]"], "change_in_formation_energy_meV": [0, 0, -33], "mean_distance_from_Mg_to_its_4_nearest_O_Å": [1.922, 1.922, 1.923]}, "(0/-1)_above_the_valence_band_eV": [2.431, 2.314, 2.332], "(-1/-2)_above_the_valence_band_eV": [2.834, 2.829, 2.835]}}, "run_times": ["HSE06 relaxation and search for lower states of the perfect supercell, in the DFT code (126 atoms): 28 s on one H200.", "HSE06 relaxation and search for lower states, in the DFT code, 4 runs (126 atoms): 35 to 43 s each on one H100.", "HSE06 relaxations and searches for lower states under strain of the perfect supercell, in the DFT code, 5 runs (126 atoms): 38 to 70 s each on one H200.", "HSE06 relaxations and searches for lower states under strain, in the DFT code, 4 runs (126 atoms): 159 to 228 s each on one H100.", "DD-r²SCAN relaxation and search for lower states of the perfect supercell, in the DFT code (126 atoms): 34 s on one H200.", "DD-r²SCAN relaxation and search for lower states, in the DFT code, 3 runs (126 atoms): 37 to 54 s each on one H100.", "r²SCAN relaxation and search for lower states of the perfect supercell, in the DFT code (126 atoms): 163 s on 8 vCPUs (AMD EPYC).", "r²SCAN relaxation and search for lower states, in the DFT code, 3 runs (126 atoms): 137 to 413 s each on 8 vCPUs (AMD EPYC 9755)."]}